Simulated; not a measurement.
{"material": "C2/m As₂Te₃(001) on Pnma BaCu₂Se₂(101)", "family": "junctions of semiconductors and insulators", "design": {"substrate": "BaCu2Se2", "film": "As2Te3", "fit": 1}, "method": "One abrupt interface between two stoichiometric slabs in vacuum, at 0 K, with the film strained to the substrate. Indices are on the axes of each space group's standard setting. Each crystal was relaxed beforehand in r²SCAN+rVV10 in VASP. The learned potential PET-MAD ranked its faces and endings, and with D3 chose the arrangement, and but for magnetic metals and some other magnets set the film's thinning and inner displacements and each slab's far face, which DFT holds as they are. r²SCAN+rVV10 in our DFT code (PAW, 480 eV, dipole correction) relaxed up to 6 Å on each side of the interface, and the same atoms of each slab alone, for up to three pairs of endings. The values are those of the pair with the highest work of separation less the cost of its two cuts, which is the potential's less what the bare slabs gain in DFT. Band edges are those of the unstrained bulk crystals in HSE06, plus any spin–orbit shift from r²SCAN in VASP, lined up by the atoms' potentials in each slab's middle, and followed to the interface along any field there.", "check_against_measurements": {"summary": "The valence offsets were compared with published measurements on 103 pairs, whatever face was measured, and the conduction offsets on 40, many of them derived from measured gaps. They were 0.91 and 0.93 eV off (root mean square). Half of the valence offsets were within 0.38 eV, but 19 missed by over 1 eV, and the worst by 3.9 eV. Sorted afterwards, those with a face that is said to be made neutral by a partly filled plane, or with a warning of a field, did no better than predicting no change, and those with a gap of over 6 eV were about 1.2 eV off. The work and the dipole are unchecked. About a fifth of the library was added after this comparison: most of its magnets, ordered alloys and semimetals, every crystal of over 24 atoms, and those with Pr, Nd or a noble gas.", "properties": {"valence offset": {"bar": "missed, with a mean error in a change of 0.92 eV, against a bar of 0.35 and 1.76 for predicting no change", "least_change_taken_as_resolved": "0.95 eV"}, "conduction offset": {"bar": "missed, with a mean error in a change of 0.70 eV, against a bar of 0.35 and 1.42 for predicting no change", "least_change_taken_as_resolved": "0.95 eV"}}}, "known_limit": "Our DFT code often warns that a k-mesh, which is shifted off Γ, lacks the crystal's symmetry. For 107 bulk crystals with that warning, the HSE06 gaps were within 0.1 eV of VASP's. Its effect on the slabs is untested.", "warnings": ["Spin–orbit coupling may close or invert As₂Te₃'s gap, which these edges don't allow for, so they may be out by a few tenths of an eV.", "Nothing tests how far the two crystals would react in time, or whether this interface could be grown. Other faces, endings or oxygen contents can give very different values."], "caution": "Some of these results are doubtful; see the notes after them.", "substrate": {"formula": "BaCu2Se2", "space_group": "Pnma", "lattice_lengths_A": [9.511, 4.175, 10.752], "face": "(101)", "cells_in_the_ending": 1, "outer_planes_before_relaxing": "CuSe, Se at 0.6 Å, BaCu at 1.0 Å, BaCu at 1.8 Å", "on_the_relaxed_bare_face": "each element's outermost atom lies at a depth of 0.0 Å for Se, 0.8 Å for Cu and 1.2 Å for Ba", "hse06_gap_eV": 1.69, "r2scan_rvv10_gap_without_spin_orbit_coupling_eV": 1.0, "spin_orbit_coupling_included": true, "bare_ionisation_energy_eV": 5.05, "bare_electron_affinity_eV": 3.36}, "film": {"formula": "As2Te3", "space_group": "C2/m", "lattice_lengths_A": [14.653, 4.022, 10.022], "face": "(001)", "cells_in_the_ending": 1, "outer_planes_before_relaxing": "As, Te at 1.0 Å, Te at 1.5 Å, As at 3.0 Å", "on_the_relaxed_bare_face": "each element's outermost atom lies at a depth of 0.0 Å for As and 0.8 Å for Te", "note": "The lattice lengths are the unstrained crystal's, and the bare levels the strained film's.", "hse06_gap_eV": 0.67, "r2scan_rvv10_gap_without_spin_orbit_coupling_eV": 0.57, "spin_orbit_coupling_included": true, "bare_ionisation_energy_eV": 4.96, "bare_electron_affinity_eV": 4.29}, "fit": "2 cells of As₂Te₃(001) on 1 of BaCu₂Se₂(101), with [010] along [010], in 59.9 Å² and 140 atoms; the film is strained by +3.8% and −2.0% in the plane and −2.0% along its normal", "values": {"valence_offset_eV": 0.0, "conduction_offset_eV": -1.02, "work_of_separation_J_per_m2": 0.65, "shortest_distance_across_A": 2.33, "interface_dipole_eV": -0.08, "alignment": "between types I and II, as the two valence edges are nearly level"}, "standard_errors": {}, "definitions": {"valence_offset_eV": "The film's valence edge less the substrate's.", "conduction_offset_eV": "The film's conduction edge less the substrate's.", "work_of_separation_J_per_m2": "The energy to part the interface into two relaxed slabs, with the film still strained.", "shortest_distance_across_A": "The shortest distance between an atom of the substrate and one of the film.", "interface_dipole_eV": "How far joining raises the film's levels against the substrate's, from where a common vacuum level puts them."}, "search": ["the learned potential PET-MAD, with D3's dispersion, relaxed 48 placings of 3 pairs of endings, and has a work of separation of 0.72 J/m² for this one", "BaCu₂Se₂ ends, before relaxing and in one cell of its face, in CuSe, Se at 0.6 Å, BaCu at 1.0 Å, BaCu at 1.8 Å", "As₂Te₃ ends, before relaxing and in one cell of its face, in As, Te at 1.0 Å, Te at 1.5 Å, As at 3.0 Å"], "other_endings": ["in the same DFT with BaCu₂Se₂ ending in Se, CuSe at 0.4 Å, Ba at 0.8 Å, Cu at 1.1 Å, which ranks 0.08 J/m² behind: valence offset +0.04 eV, conduction offset −0.98 eV, dipole +0.26 eV and work of separation 0.57 J/m², with a bare ionisation energy of 4.74 eV for BaCu₂Se₂ and As–Cu nearest across (its joined cell's furthest atom, of Te, moved 2.16 Å; less sure, for a field in a slab and a rearranged joined cell)", "in the same DFT with BaCu₂Se₂ ending in Se, BaCu at 1.3 Å, CuSe at 2.2 Å, which ranks 0.18 J/m² behind: valence offset +0.17 eV, conduction offset −0.85 eV, dipole +0.16 eV and work of separation 0.51 J/m², with a bare ionisation energy of 4.97 eV for BaCu₂Se₂ and As–Cu nearest across (its joined cell's furthest atom, of Se, moved 1.57 Å; less sure, for a rearranged joined cell)"], "bonding": "shortest distance across 2.33 Å (As–Cu, the film's atom first); contacts within 1.17 times their covalent radii and 0.7 Å of both atoms' shortest: As–Cu 3.3 per nm² at 2.33–2.37 Å, Te–Ba 3.3 per nm² at 3.73 Å", "structure": {"cell_A": [[4.175, 0.0, 0.0], [0.0, 14.354, 0.0], [0.0, 0.0, 71.68]], "symbols": "Se Se Cu Ba Cu Cu Ba Cu Se Se Se Cu Se Ba Cu Cu Ba Se Cu Se Se Se Cu Ba Cu Cu Ba Cu Se Se Se Cu Se Ba Cu Cu Ba Se Cu Se Se Se Cu Ba Cu Cu Ba Cu Se Se Se Cu Se Ba Cu Cu Ba Se Cu Se Se Se Cu Ba Cu Cu Ba Cu Se Se Se Cu Se Ba Cu Cu Ba Se Cu Se As Te Te As Te Te As Te Te As As Te Te As Te Te As Te Te As As Te Te As Te Te As Te Te As As Te Te As Te Te As Te Te As As Te Te As Te Te As Te Te As As Te Te As Te Te As Te Te As", "substrate_atoms": 80, "positions_from_the_learned_potential_A": [[1.06, 13.93, 7.38], [3.13, 6.12, 7.69], [3.14, 0.48, 8.08], [1.04, 3.62, 8.24], [3.13, 8.22, 8.81], [1.04, 6.74, 8.91], [3.13, 11.83, 9.25], [1.05, 0.37, 9.69], [1.05, 9.26, 9.63], [3.13, 1.86, 10.1], [1.04, 5.27, 10.94], [3.13, 4.03, 11.17], [1.04, 13.0, 11.43], [3.13, 7.47, 11.89], [1.04, 10.41, 11.83], [3.13, 12.97, 12.69], [1.04, 1.6, 12.75], [3.13, 10.41, 13.15], [1.04, 5.1, 13.48], [3.13, 3.86, 13.7], [1.04, 7.35, 14.49], [3.13, 14.25, 14.8], [3.13, 8.72, 14.99], [1.04, 11.63, 15.27], [3.13, 2.24, 15.61], [1.04, 0.56, 16.1], [3.13, 5.52, 16.43], [1.04, 8.44, 16.71], [1.04, 2.9, 16.9], [3.13, 9.8, 17.21], [1.04, 13.29, 18.0], [3.13, 12.05, 18.23], [1.04, 6.74, 18.56], [3.13, 1.2, 18.96], [1.04, 4.18, 19.01], [3.13, 6.67, 19.81], [1.04, 9.65, 19.87], [3.13, 4.11, 20.27], [1.04, 13.15, 20.6], [3.13, 11.91, 20.83], [1.04, 1.05, 21.61], [3.13, 7.95, 21.92], [3.13, 2.42, 22.11], [1.04, 5.33, 22.4], [3.13, 10.29, 22.73], [1.04, 8.61, 23.22], [3.13, 13.57, 23.55], [1.04, 2.13, 23.84], [1.04, 10.95, 24.03], [3.13, 3.5, 24.34], [1.04, 6.99, 25.12], [3.13, 5.75, 25.35], [1.04, 0.44, 25.68], [3.13, 9.25, 26.08], [1.04, 12.24, 26.14], [3.13, 0.37, 26.94], [1.04, 3.35, 26.99], [3.13, 12.16, 27.39], [1.04, 6.85, 27.72], [3.13, 5.61, 27.95], [1.04, 9.1, 28.74], [3.13, 1.65, 29.05], [3.13, 10.47, 29.24], [1.04, 13.39, 29.52], [3.14, 4.03, 29.87], [1.04, 2.36, 30.25], [3.12, 7.25, 30.73], [1.02, 10.16, 30.99], [1.04, 4.62, 31.2], [3.12, 11.54, 31.43], [1.04, 0.78, 32.14], [3.13, 13.81, 32.33], [1.03, 8.52, 32.86], [3.13, 2.95, 33.26], [1.04, 5.94, 33.4], [3.12, 8.11, 34.12], [1.03, 11.4, 34.16], [3.13, 5.75, 34.55], [1.03, 0.51, 34.6], [3.12, 13.68, 34.76], [3.13, 8.33, 64.3], [1.04, 13.03, 63.52], [1.04, 9.33, 62.88], [3.11, 13.77, 61.58], [3.12, 11.26, 60.48], [1.03, 0.37, 59.85], [1.02, 12.2, 58.76], [1.03, 9.54, 57.31], [3.12, 13.06, 56.89], [3.11, 10.63, 55.87], [1.03, 0.14, 54.64], [1.03, 12.06, 53.64], [1.03, 8.4, 53.2], [3.11, 12.91, 51.75], [3.12, 10.4, 50.66], [1.03, 13.92, 50.07], [1.02, 11.41, 48.97], [1.03, 8.75, 47.52], [3.12, 12.26, 47.1], [3.11, 9.84, 46.08], [1.03, 13.7, 44.85], [1.03, 11.27, 43.85], [3.12, 0.43, 43.41], [3.11, 12.12, 41.95], [3.12, 9.54, 40.93], [1.03, 12.97, 40.2], [1.03, 10.39, 39.2], [1.04, 7.64, 37.8], [3.13, 11.19, 37.23], [3.13, 8.69, 36.41], [1.04, 1.16, 64.3], [3.13, 5.86, 63.52], [3.13, 2.15, 62.88], [1.02, 6.6, 61.58], [1.03, 4.09, 60.48], [3.12, 7.55, 59.85], [3.11, 5.02, 58.76], [3.12, 2.36, 57.31], [1.03, 5.88, 56.89], [1.03, 3.45, 55.87], [3.11, 7.32, 54.64], [3.12, 4.89, 53.64], [3.12, 1.22, 53.2], [1.02, 5.73, 51.75], [1.03, 3.22, 50.66], [3.12, 6.74, 50.07], [3.11, 4.23, 48.97], [3.12, 1.57, 47.52], [1.03, 5.09, 47.1], [1.03, 2.66, 46.08], [3.11, 6.52, 44.85], [3.12, 4.09, 43.85], [1.03, 7.61, 43.41], [1.02, 4.94, 41.95], [1.03, 2.42, 40.89], [3.12, 5.92, 40.24], [3.11, 3.38, 39.16], [3.12, 0.61, 38.1], [1.04, 4.12, 37.21], [1.03, 1.59, 36.67]], "relaxed_positions_A": [[1.06, 13.93, 7.38], [3.13, 6.12, 7.69], [3.14, 0.48, 8.08], [1.04, 3.62, 8.24], [3.13, 8.22, 8.81], [1.04, 6.74, 8.91], [3.13, 11.83, 9.25], [1.05, 0.37, 9.69], [1.05, 9.26, 9.63], [3.13, 1.86, 10.1], [1.04, 5.27, 10.94], [3.13, 4.03, 11.17], [1.04, 13.0, 11.43], [3.13, 7.47, 11.89], [1.04, 10.41, 11.83], [3.13, 12.97, 12.69], [1.04, 1.6, 12.75], [3.13, 10.41, 13.15], [1.04, 5.1, 13.48], [3.13, 3.86, 13.7], [1.04, 7.35, 14.49], [3.13, 14.25, 14.8], [3.13, 8.72, 14.99], [1.04, 11.63, 15.27], [3.13, 2.24, 15.61], [1.04, 0.56, 16.1], [3.13, 5.52, 16.43], [1.04, 8.44, 16.71], [1.04, 2.9, 16.9], [3.13, 9.8, 17.21], [1.04, 13.29, 18.0], [3.13, 12.05, 18.23], [1.04, 6.74, 18.56], [3.13, 1.2, 18.96], [1.04, 4.18, 19.01], [3.13, 6.67, 19.81], [1.04, 9.65, 19.87], [3.13, 4.11, 20.27], [1.04, 13.15, 20.6], [3.13, 11.91, 20.83], [1.04, 1.05, 21.61], [3.13, 7.95, 21.92], [3.13, 2.42, 22.11], [1.04, 5.33, 22.4], [3.13, 10.29, 22.73], [1.04, 8.61, 23.22], [3.13, 13.57, 23.55], [1.04, 2.13, 23.84], [1.04, 10.95, 24.03], [3.13, 3.5, 24.34], [1.04, 6.99, 25.12], [3.13, 5.75, 25.35], [1.04, 0.44, 25.68], [3.13, 9.25, 26.08], [1.04, 12.24, 26.14], [3.13, 0.37, 26.94], [1.04, 3.35, 26.99], [3.13, 12.16, 27.39], [1.04, 6.85, 27.72], [3.13, 5.61, 27.95], [1.04, 9.1, 28.74], [3.13, 1.65, 29.05], [3.13, 10.47, 29.24], [1.04, 13.39, 29.52], [3.13, 4.0, 29.86], [1.04, 2.39, 30.27], [3.13, 7.25, 30.73], [1.04, 10.17, 30.97], [1.04, 4.67, 31.18], [3.13, 11.54, 31.46], [1.04, 0.78, 32.14], [3.13, 13.82, 32.38], [1.04, 8.54, 32.87], [3.13, 2.99, 33.21], [1.04, 5.91, 33.44], [3.13, 8.09, 34.11], [1.04, 11.41, 34.15], [3.13, 5.74, 34.58], [1.04, 0.5, 34.6], [3.13, 13.7, 34.81], [3.13, 8.28, 64.32], [1.05, 12.98, 63.54], [1.05, 9.27, 62.9], [3.11, 13.71, 61.6], [3.12, 11.21, 60.5], [1.04, 0.31, 59.86], [1.03, 12.14, 58.78], [1.04, 9.48, 57.33], [3.12, 13.0, 56.9], [3.12, 10.57, 55.89], [1.03, 0.08, 54.66], [1.04, 12.01, 53.66], [1.04, 8.34, 53.21], [3.12, 12.85, 51.76], [3.12, 10.34, 50.67], [1.04, 13.86, 50.09], [1.03, 11.35, 48.99], [1.04, 8.69, 47.54], [3.12, 12.21, 47.11], [3.12, 9.78, 46.1], [1.03, 13.64, 44.86], [1.04, 11.21, 43.87], [3.13, 0.37, 43.42], [3.12, 12.06, 41.97], [3.12, 9.51, 40.89], [1.04, 12.94, 40.25], [1.03, 10.4, 39.2], [1.04, 7.65, 37.83], [3.13, 11.19, 37.23], [3.12, 8.7, 36.4], [1.04, 1.1, 64.32], [3.13, 5.8, 63.54], [3.13, 2.1, 62.9], [1.03, 6.54, 61.6], [1.04, 4.03, 60.5], [3.13, 7.49, 59.86], [3.12, 4.97, 58.78], [3.12, 2.31, 57.33], [1.04, 5.82, 56.9], [1.03, 3.39, 55.89], [3.12, 7.26, 54.66], [3.13, 4.83, 53.66], [3.13, 1.17, 53.21], [1.03, 5.68, 51.76], [1.04, 3.17, 50.67], [3.12, 6.69, 50.09], [3.12, 4.17, 48.99], [3.12, 1.51, 47.54], [1.04, 5.03, 47.11], [1.03, 2.6, 46.1], [3.12, 6.46, 44.86], [3.13, 4.03, 43.87], [1.04, 7.55, 43.42], [1.03, 4.88, 41.97], [1.04, 2.37, 40.87], [3.12, 5.88, 40.3], [3.12, 3.38, 39.17], [3.12, 0.62, 38.15], [1.04, 4.1, 37.25], [1.04, 1.58, 36.67]], "largest_force_eV_per_A": 0.018}, "notes_on_the_results": {"warnings": ["The slab of BaCu₂Se₂ carries a field, by which its levels are put 0.12 eV higher at the interface than in its middle. The values are less sure for that."]}, "run_times": ["structure search with the learned potential PET-MAD and D3 (140 atoms): 245 s on 16 vCPUs (AMD EPYC).", "r²SCAN+rVV10 potentials and edges of a bulk crystal in our DFT code, 2 runs (10 to 20 atoms): 6 to 10 s each on 16 vCPUs (AMD EPYC).", "HSE06 band edges of a bulk crystal in our DFT code (20 atoms): 23 s on 60 vCPUs (AMD EPYC).", "HSE06 band edges of a bulk crystal in our DFT code (10 atoms): 19 s on 16 vCPUs (AMD EPYC).", "r²SCAN+rVV10 relaxation of a slab in our DFT code, 7 runs (60 to 140 atoms): 112 to 2,017 s each on 16 vCPUs (AMD EPYC, Intel Xeon).", "r²SCAN+rVV10 single point of a slab in our DFT code, 7 runs (60 to 140 atoms): 98 to 651 s each on 16 vCPUs (AMD EPYC, Intel Xeon)."]}